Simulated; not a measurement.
{"formula": "Fr3GaO3", "space_group": "C2/m", "property": "orbital make-up of the electronic states", "method": {"name": "r²SCAN+rVV10, with Löwdin's projections of the states", "program": "our DFT code", "known_error": "In our tests on 61 crystals, our DFT code and VASP agreed within 0.05 eV on a centre and 1 point on a share nine times in ten, but another choice of orbitals often changes a share by 10 to 60% of itself, and typically moves a centre by 0.1 eV, or by 0.3 for an early metal's d and 0.7 for a metal's p."}, "notes": ["Our DFT code projects the states on free atoms' orbitals, made orthogonal by Löwdin's method, and our own script averages over energy, so counts and shares are approximate.", "A shell's centre is the mean energy of the middle 80% of its filled states, over all its element's atoms, and its marks are the means around their 10% and 90% points. Its count includes its share of the bonds, so a formally empty shell has one too.", "What a shell has below the lowest energy that is counted, as in the 2s bands of N, O and F, is left out, so its count can be short.", "Energies are from the valence-band top, and states are counted down to −12 eV, or −17 for Ga 4s. A shell may have gaps between its marks, so its centre is a mean and needn't be a level. Weight in a distant band can pull a mark far out, and the centre too.", "The shares of the highest filled and the lowest empty state are means over any states that are degenerate with them. Those within 0.3 eV can differ, since a flatter band nearby can outweigh that state.", "The values leave out spin–orbit coupling.", "The remaining notes are on the crystal's structure and ground state.", "Nearly all the compounds of Fr from which the hull is built are copies of like elements' compounds, so a missing competing phase is likelier than usual.", "The gap in r²SCAN+rVV10 is typically 20 to 30% too narrow, by our tests."], "caution": "Some of these results are doubtful; see the notes after them.", "values": {"filled_shells": {"Ga 4s": {"electrons_per_atom": 0.6, "centre_eV": -5.24, "lower_mark_eV": -15.4, "upper_mark_eV": -3.6}, "Ga 4p": {"electrons_per_atom": 0.8, "centre_eV": -2.3, "lower_mark_eV": -6.0, "upper_mark_eV": -1.1}, "O 2p": {"electrons_per_atom": 5.2, "centre_eV": -0.97, "lower_mark_eV": -3.4, "upper_mark_eV": -0.1}}, "shares_within_0.3_eV_of_the_valence_band_top_percent": {"O 2p": 92, "the rest": 8}, "shares_within_0.3_eV_of_the_conduction_band_bottom_percent": {"O 2p": 4, "Ga 4s": 2, "the rest": 95}, "shares_of_the_highest_filled_state_percent": {"O 2p": 95, "the rest": 5}, "shares_of_the_lowest_empty_state_percent": {"Ga 4s": 1, "O 2p": 1, "the rest": 97}}, "structure": {"cell": {"a": 7.779, "b": 12.374, "c": 7.446, "beta": 106.86}, "sites": [["Fr", "4g", 0, 0.2063, 0], ["Fr", "4h", 0, 0.2565, 0.5], ["Fr", "4i", 0.3744, 0, 0.1681], ["Ga", "4i", 0.152, 0, 0.6542], ["O", "4i", 0.1038, 0, 0.3844], ["O", "8j", 0.2341, 0.3771, 0.2287]], "relaxed_in": "r²SCAN+rVV10", "starting_structure": "a guess, made by putting other elements into another crystal's structure, with its cell estimated from like compounds, by learned potentials and a fit to DFT's volumes"}, "ground_state": {"method": "r²SCAN+rVV10", "program": "our DFT code", "energy_above_hull_meV_per_atom": 0, "magnetic_order": "none"}, "notes_on_the_results": {"notes": ["The rest of the states lies in shells that aren't named, such as most elements' outer s, or in no orbital, as between the atoms. At the conduction-band bottom it is so large that the named shells are a poor description. Most metals' empty p shells aren't projected on, so their neighbours' counts and shares take in part of that weight."]}, "run_times": {"this_property": ["Our DFT code, r²SCAN+rVV10 single point with density of states (14 atoms, 4×4×4 k-mesh, 648-point k-mesh for the density of states): 67 s on 16 vCPUs (Intel Xeon)."]}}